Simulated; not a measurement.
{"film": "amorphous In–Zn oxide (In:Zn = 5:1)", "defect": "one added Cl", "series": "Added Cl atoms in amorphous In–Zn oxide (In:Zn = 5:1), from site to site", "method": "Plane-wave PAW DFT in our DFT code, at the one k-point (¼, ¼, ¼) and at the film's own fixed lattice. r²SCAN found the structures, with the middle of a smooth cutoff at 330 eV in the searches and then at 540 eV. HSE06, DD-PBE0 and HISS are single points at those structures, at 510 eV. DD-PBE0 has 1/ε∞ = 0.244 of exact exchange, by the film's calculated ε∞, and HISS is a double range-separated hybrid. An even number of electrons was relaxed without spin, and then tested for a lower magnetic state in r²SCAN, but not in the hybrids. \"HSE06, relaxed\" is no single point, but has each structure converged again in HSE06. At each charge DFT relaxed starting structures about the site. Where a first round of those gave a form of the wanted sort, with an even number of electrons, a learned potential proposed more. The lowest form of that sort was taken, which needn't be the lowest in the cell. Where hops were searched, it then settled, step by step, into any lower minimum that it reaches with its charge kept, either over less than 0.2 eV or, if that minimum is no hop away, by a way no higher than its lowest hop. The film wasn't annealed about it. Only the ion Cl⁻ was searched, between the film's atoms or in the place of an O that it pushes out. The first starts lay within about 3.5 Å of the chosen O, and were followed wherever they relaxed to. A hop moves the defect by over 1.5 Å, or changes which anions are bonded to each other. It keeps its charge all the way, and in r²SCAN has a barrier back of at least 0.15 eV. Ways on which the charge leaves for a band weren't aimed at, and don't count. A move of under 2.5 Å counts only if the ion both loses a metal and gains one. Changing places with an O was hardly searched. A hop may only cross the void that it's in, and leaving that can take several times as much, so the lowest doesn't show how mobile it is. A hop's barrier is r²SCAN's highest saddle over the start, with no zero-point energy or correction for images. Where it has several, those within 0.1 eV of that one were tested too, and some lower ones, as where its prefactor is large. Its rate adds the waiting time over any of them that lengthens the wait by a quarter or more in some method. An untested one may still be the slowest. A rate is along that one way, and counts no time in any minimum but the start. A hop's end may fall further. A single hop may be undone, so these aren't the activation energies of diffusion. Climbing-image nudged elastic bands (NEBs) ran towards the likeliest neighbouring minima. A saddle was sought at each hump, and any that converged was relaxed down both sides, until saddles, or NEBs with no hump, joined the two ends, or a few rounds had run. The lowest hops found are given, with each sort of end in turn. Rates are from harmonic transition-state theory with quantum modes and no thermal expansion, times Skodje and Truhlar's tunnelling factor for a parabolic barrier. A prefactor is one saddle's rate divided by exp(−barrier/kT), so it includes the zero-point energy, which the barrier leaves out. Every method's rate has r²SCAN's prefactor, in which any other mode within 15 cm⁻¹ of zero counts as 15. The modes are the whole cell's, at the lower cutoff. Structures and charges are r²SCAN's. A way that was still unjoined after a few rounds of NEBs was dropped, unless those put it under every joined hop, in which case more were run. In, Ga and Zn count as bonded to O, F or N within 2.65, 2.35 and 2.5 Å, and to Cl within 0.35 more. Two anions are bonded within 2.1 Å, or 2.3 with Cl. A metal's count of O leaves out an added O₂. Its bond to O is broken or made if it passes that length by 0.15 Å on both sides.", "film's_making": "The film is modelled by 7 cubic, periodic and stoichiometric cells of 174 atoms, with no surface and no hydrogen of their own. A learned potential cooled each from a melt, at 30 K/ps from 1,900 to 700 K, at no pressure. Most compositions were cooled more slowly, but those like this one then tend to crystallise. 1 more of this film's cells was dropped for beginning to crystallise. r²SCAN relaxed the cells to zero pressure, though a cube keeps a shear stress of about 1 GPa, and aged them: it put a vacancy (neutral, and +2) or a proton at each O, or a hydride beside each metal atom, relaxed, undid that and relaxed again, and kept any form that was over 0.04 eV lower with no O–O or metal–metal bond. A wider search can still find lower ones. A sputtered or ALD film isn't made so, and its structure may differ.", "known_errors": "At 14 sites of seven such defects in two compositions, r²SCAN's search was repeated with about twice the starts and paths. Two, of F and Cl in an O's place, found lower starts and hadn't ended. Of the others' 14 lowest barriers, eight stayed within 0.05 eV, and six fell, by 3 to 23%, so a lower hop is often missed. Converged again in cells four times as large, in r²SCAN at the lower cutoff, 13 barriers moved by 0.06 eV (root mean square; 4% of their mean), and one of them by about 20%. Another, which moves 26 atoms, didn't converge there. At the same structures, 94 r²SCAN barriers, none of them O₂'s, differed in VASP by 0.05 eV (root mean square; 4% of their mean), and the oxide ion's by 9%. Against the RPA at the same structures, 131 barriers of F, Cl, N₂ and the oxide ion differed by 8% in r²SCAN, 4% in HSE06, 5% in DD-PBE0 and 14% in HISS (root mean squares, over their mean of 1.3 eV). These defects' prefactors weren't tested, and nor was the harmonic approximation.", "lab_check": "We know of no measured barrier or rate that is surely this defect's, so these values are unchecked.", "cell": {"atoms": "In60 Zn12 O102", "side_Å": 13.24, "film's_density_g/cm³": 6.63}, "site": "cell 6, site 100, an O that was chosen at random, apart from its cell's others", "charges": [{"charge": "−1", "start": {"it_is": "a chloride ion", "its_anions": [{"atom": "Cl", "its_metals_(and_how_many_O_each_has)": "In at 2.57 Å (5 O), In at 2.68 Å (5 O), In at 2.95 Å (5 O)", "Bader_charge_e": -0.67}]}, "search": "21 relaxations at neighbouring places, 49 NEBs and 26 saddles, some of which may be the same", "hops": [{"hop": "Cl moves to another place", "its_move_Å": 2.79, "its_metals": {"kept": "In2", "lost": "In", "gained": "Zn3"}, "saddles_on_the_way": 3, "film's_change": {"furthest_move": "Cl by 2.79 Å", "move_over_0.5_Å": "1 Cl, 6 O, 2 In and 1 Zn", "bonds_broken": "6 In–O and 2 Zn–O", "bonds_made": "9 In–O and 2 Zn–O"}, "saddle": {"its_unstable_mode_moves_most": "O", "its_anions": [{"atom": "Cl", "its_metals_(and_how_many_O_each_has)": "In at 2.44 Å (4 O), In at 2.61 Å (4 O), Zn at 2.71 Å (4 O), Zn at 2.82 Å (4 O)", "Bader_charge_e": -0.62}], "moving_O's_metals": "In at 2.10 Å (6 O), In at 2.11 Å (5 O), In at 2.18 Å (4 O)", "atoms_within_3.5_Å_of_the_moving_O_xyz": "O 0.00 0.00 0.00; In -1.62 1.03 0.87; In 0.32 -1.88 0.89; In 1.74 0.07 -1.32; O 2.22 -1.45 0.01; O -0.96 0.32 2.73; O -0.13 2.72 1.32; O -2.24 -1.94 -0.75; In 0.91 1.28 2.68; Cl 0.02 -0.31 -3.24; O 2.22 2.08 -1.53; O -2.53 2.20 -0.70", "imaginary_wavenumber_cm⁻¹": 47}, "end": {"it_is": "a chloride ion", "its_anions": [{"atom": "Cl", "its_metals_(and_how_many_O_each_has)": "In at 2.52 Å (5 O), Zn at 2.56 Å (4 O), Zn at 2.68 Å (4 O), Zn at 2.85 Å (4 O), In at 2.88 Å (5 O)", "Bader_charge_e": -0.68}]}, "end_over_the_start_eV": {"r²SCAN": 0.27, "HSE06": 0.41, "DD-PBE0": 0.41, "HISS": 0.58, "HSE06, relaxed": 0.45}, "barrier_eV": {"r²SCAN": 1.09, "HSE06": 1.23, "DD-PBE0": 1.22, "HISS": 1.4, "HSE06, relaxed": 1.24}, "barrier's_range_across_methods": {"eV": 0.31, "percent_of_their_mean": 25}, "repeats": [{"method": "r²SCAN in VASP 6.6.1, with its usual PAW potentials (In_d, Ga_d, Zn, O and Cl), at 600 eV and at the same k-point and structures. Where a filled level lies within 0.5 eV of the conduction edge, the lower of a singlet and a triplet is taken. A charged cell's PBEsol start warns of BRMIX, as it begins from neutral atoms.", "barrier_eV": 1.08}], "zero-point_change_eV": -0.02, "other_saddles_that_slow_it": [{"over_r²SCAN's_highest_eV": {"r²SCAN": -0.05, "HSE06": -0.06, "DD-PBE0": -0.05, "HISS": -0.1}, "imaginary_wavenumber_cm⁻¹": 111, "zero-point_change_eV": 0.0, "prefactor_THz": {"100 °C": 6.6, "250 °C": 6.9, "400 °C": 7.0}}], "rates": {"100 °C": {"prefactor_THz": 11.0, "log10_of_the_rate_per_second": {"r²SCAN": -1.8, "HSE06": -3.6, "DD-PBE0": -3.5, "HISS": -5.9, "HSE06, relaxed": -3.8}, "range_in_decades": 4.2}, "250 °C": {"prefactor_THz": 10.0, "log10_of_the_rate_per_second": {"r²SCAN": 2.3, "HSE06": 1.0, "DD-PBE0": 1.1, "HISS": -0.6, "HSE06, relaxed": 0.9}, "range_in_decades": 2.9}, "400 °C": {"prefactor_THz": 10.0, "log10_of_the_rate_per_second": {"r²SCAN": 4.6, "HSE06": 3.6, "DD-PBE0": 3.7, "HISS": 2.4, "HSE06, relaxed": 3.5}, "range_in_decades": 2.2}}, "notes": ["Its rates count the other saddle given too, while the barrier and the prefactor beside them are those of r²SCAN's highest alone. A height over it is from single points at both saddles, as the search left them, with spin tested only at a narrow gap. Relaxed HSE06 takes HSE06's."]}, {"hop": "Cl moves to another place", "its_move_Å": 4.31, "its_metals": {"kept": "none", "lost": "In3", "gained": "In4"}, "saddles_on_the_way": 3, "at_the_highest": "a rearrangement on the way", "film's_change": {"furthest_move": "Cl by 4.31 Å", "move_over_0.5_Å": "1 Cl, 8 O and 2 In", "bonds_broken": "7 In–O and 1 Zn–O", "bonds_made": "9 In–O and 1 Zn–O"}, "saddle": {"its_unstable_mode_moves_most": "O", "its_anions": [{"atom": "Cl", "its_metals_(and_how_many_O_each_has)": "In at 2.44 Å (4 O), In at 2.68 Å (5 O), Zn at 2.79 Å (4 O), In at 2.92 Å (5 O)", "Bader_charge_e": -0.67}], "moving_O's_metals": "In at 2.10 Å (6 O), In at 2.11 Å (5 O), In at 2.14 Å (6 O)", "atoms_within_3.5_Å_of_the_moving_O_xyz": "O 0.00 0.00 0.00; In -0.77 1.76 -0.85; In -0.28 -1.92 -0.83; In 1.35 -0.58 1.56; O 0.48 -2.51 1.02; In -1.94 0.70 1.86; O -0.11 0.38 2.76; O -2.51 0.67 -1.77; O 0.16 1.66 -2.72; O 0.37 3.22 0.09; O 2.70 1.30 1.35; O 0.26 -1.67 -2.83; Cl -3.13 -1.00 0.57; O -2.24 2.42 0.80; O 3.20 -1.19 0.55", "imaginary_wavenumber_cm⁻¹": 58}, "end": {"it_is": "a chloride ion", "its_anions": [{"atom": "Cl", "its_metals_(and_how_many_O_each_has)": "In at 2.57 Å (5 O), In at 2.63 Å (5 O), In at 2.92 Å (5 O), In at 2.95 Å (5 O)", "Bader_charge_e": -0.69}]}, "end_over_the_start_eV": {"r²SCAN": 1.05, "HSE06": 1.21, "DD-PBE0": 1.2, "HISS": 1.45, "HSE06, relaxed": 1.22}, "barrier_eV": {"r²SCAN": 1.67, "HSE06": 1.8, "DD-PBE0": 1.8, "HISS": 2.01}, "barrier's_range_across_methods": {"eV": 0.34, "percent_of_their_mean": 19}, "zero-point_change_eV": -0.04, "other_saddles_that_slow_it": [{"over_r²SCAN's_highest_eV": {"r²SCAN": 0.0, "HSE06": -0.01, "DD-PBE0": -0.01, "HISS": -0.03}, "imaginary_wavenumber_cm⁻¹": 30, "zero-point_change_eV": -0.04, "prefactor_THz": {"100 °C": 47.0, "250 °C": 42.0, "400 °C": 40.0}}], "rates": {"100 °C": {"prefactor_THz": 46.0, "log10_of_the_rate_per_second": {"r²SCAN": -9.2, "HSE06": -10.9, "DD-PBE0": -10.8, "HISS": -13.6}, "range_in_decades": 4.4}, "250 °C": {"prefactor_THz": 40.0, "log10_of_the_rate_per_second": {"r²SCAN": -2.8, "HSE06": -4.0, "DD-PBE0": -3.9, "HISS": -5.9}, "range_in_decades": 3.1}, "400 °C": {"prefactor_THz": 37.0, "log10_of_the_rate_per_second": {"r²SCAN": 0.8, "HSE06": -0.2, "DD-PBE0": -0.1, "HISS": -1.7}, "range_in_decades": 2.4}}, "notes": ["At the saddle, a run in relaxed HSE06 failed.", "Its rates count the other saddle given too, while the barrier and the prefactor beside them are those of r²SCAN's highest alone. A height over it is from single points at both saddles, as the search left them, with spin tested only at a narrow gap."]}], "barriers_of_the_other_hops_that_were_found,_in_r²SCAN_at_the_lower_cutoff_eV": [1.77, 2.22, 2.29, 2.77], "notes": ["r²SCAN's search also met a minimum 0.18 eV under the start, with the defect 5.1 Å away and 10 of the atoms moved by over 0.5 Å."]}], "note_on_the_runs": "A run of rough relaxations has up to four, with the time of all and the steps of the longest.", "run_times": ["rough r²SCAN relaxations of a search, in our DFT code, 6 runs (175 atoms): 201 to 971 s each on 4 vCPUs (AMD EPYC, AMD EPYC 9755, Intel Xeon).", "rough r²SCAN bands, with their saddles and descents, in our DFT code, 49 runs (175 atoms): 197 to 3,518 s each on 4 vCPUs (AMD EPYC, AMD EPYC 9755, Intel Xeon).", "r²SCAN saddle search and single point, in our DFT code, 2 runs (175 atoms): 464 to 480 s each on 8 vCPUs (Intel Xeon).", "single points in HSE06, DD-PBE0, HISS, with the search for lower states, in our DFT code, 4 runs (175 atoms): 40 s each on one H100.", "HSE06 saddle search and single point, in our DFT code (175 atoms): 40 s on one H100.", "r²SCAN relaxation and single point, in our DFT code, 2 runs (175 atoms): 263 to 372 s each on 8 vCPUs (AMD EPYC, Intel Xeon).", "HSE06 relaxation and single point, in our DFT code, 2 runs (175 atoms): 23 s each on one H100.", "the whole cell's rough r²SCAN force constants, by finite differences, in our DFT code, 5 runs (175 atoms): 204 to 239 s each on one H100.", "single points in r²SCAN, HSE06, DD-PBE0, HISS, with the search for lower states, in our DFT code, 4 runs (175 atoms): 48 to 67 s each on one H100."]}